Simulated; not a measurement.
{"formula": "Na3DyI6", "space_group": "C2", "property": "effective masses", "method": {"name": "r²SCAN+rVV10 without spin–orbit coupling or phonons, as the bare bands' conductivity masses, averaged over each edge's carriers at 300 K", "program": "Our DFT code and BoltzTraP2 26.3.1", "known_error": "We have no test with 4f electrons in the core, and in our tests against HSE06 with spin–orbit coupling, r²SCAN's mean masses were 8% off for the electrons of 12 semiconductors and 13% off for the holes of nine, which were mostly too light."}, "notes": ["A carrier's mass is the harmonic mean over directions.", "The distance to the next band is the least at one k-point, among the states within 0.1 eV of the edge.", "Spin–orbit coupling on its heavy atoms can change the masses markedly.", "Real 4f levels, which are left out, can lie within the gap, and then take the place of a band edge.", "Coordinates of k are in the reciprocal axes of the conventional cell.", "The remaining notes are on the crystal's structure and ground state.", "Dy is calculated as trivalent, with its 4f electrons held in the core, so their moment and levels are left out. Its PAW file is pslibrary's, regenerated with an added f projector that was set by agreement with VASP.", "The gap in r²SCAN+rVV10 is usually too narrow, but the 4f levels that are left out, above all Pr's and Tb's, can really lie inside a wide gap, and make the real one narrower still.", "With spin–orbit coupling a gap in r²SCAN+rVV10 is usually too narrow, so it needn't be nearer the real one than the gap without.", "The ground state's values with spin–orbit coupling are our DFT code's without it, plus the changes that VASP finds in r²SCAN, since our DFT code can't add it with our PAW files that hold 4f electrons in the core."], "caution": "The crystal's structure or ground state is in some doubt; see the notes after the results.", "values": {"electron_mass_mₑ": 1.4, "electron_masses_by_direction_mₑ": {"at 11° from the normal to the bc plane": 1.2, "at 11° from c": 1.5, "along b": 1.6}, "electron_density_of_states_mass_mₑ": 2.7, "effective_density_of_conduction_states_at_300_K_per_cm3": 1.1e+20, "conduction_bottom_at": "zone-boundary point k = (0, 1, 0)", "distance_to_the_next_conduction_band_eV": 0.06, "hole_mass_mₑ": 1.7, "hole_masses_by_direction_mₑ": {"at 3° from the normal to the ab plane": 0.94, "at 3° from a": 2.4, "along b": 3.3}, "hole_density_of_states_mass_mₑ": 2.7, "effective_density_of_valence_states_at_300_K_per_cm3": 1.1e+20, "valence_top_at": "Γ", "distance_to_the_next_valence_band_eV": 0.0}, "structure": {"cell": {"a": 7.747, "b": 13.344, "c": 7.688, "beta": 110.06}, "sites": [["Na", "2a", 0, 0, 0], ["Na", "2a", 0, 0.3352, 0], ["Na", "2b", 0, 0.8384, 0.5], ["Dy", "2a", 0, 0.6671, 0], ["I", "4c", 0.2433, 0.8264, 0.247], ["I", "4c", 0.2369, 0.6675, 0.7578], ["I", "4c", 0.2431, 0.5083, 0.2466]], "relaxed_in": "r²SCAN+rVV10", "starting_structure": "a guess, made by putting other elements into another crystal's structure, and relaxing or resizing it with learned potentials"}, "ground_state": {"method": "r²SCAN+rVV10", "program": "our DFT code", "energy_above_hull_meV_per_atom": 9, "magnetic_order_without_4f_moments": "none"}, "notes_on_the_results": {"notes": ["The remaining notes are on the crystal's structure and ground state.", "Learned potentials relaxed some other structures of this formula and put them higher, and DFT didn't calculate them, so one may still be lower.", "The ground state's band edges weren't searched for again with spin–orbit coupling, so its gap with that may be too wide."]}, "run_times": {"this_property": ["Our DFT code, r²SCAN+rVV10 single point with band energies, 6 runs (10 atoms, 3×3×3 k-mesh): from 14 s (bands at 265 k-points) to 36 s (bands at 320 k-points) on 16 vCPUs, summing to 2.5 min.", "BoltzTraP2, band interpolation and Boltzmann transport (10 atoms, 8 bands, 633 irreducible k-points): 32 s on 4 vCPUs (AMD EPYC).", "Together these used 41 vCPU-minutes."]}}